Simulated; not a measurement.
{"material": "P2₁/m ZrSe₃(001) on Cmcm AgCuS(010)", "family": "junctions of semiconductors and insulators", "design": {"substrate": "AgCuS", "film": "ZrSe3", "fit": 1}, "method": "One abrupt interface between two stoichiometric slabs in vacuum, at 0 K, with the film strained to the substrate. Indices are on the axes of each space group's standard setting. Each crystal was relaxed beforehand in r²SCAN+rVV10 in VASP. The learned potential PET-MAD ranked its faces and endings, and with D3 chose the arrangement, and but for magnetic metals and some other magnets set the film's thinning and inner displacements and each slab's far face, which DFT holds as they are. r²SCAN+rVV10 in our DFT code (PAW, 480 eV, dipole correction) relaxed up to 6 Å on each side of the interface, and the same atoms of each slab alone, for up to three pairs of endings. The values are those of the pair with the highest work of separation less the cost of its two cuts, which is the potential's less what the bare slabs gain in DFT. Band edges are those of the unstrained bulk crystals in HSE06, plus any spin–orbit shift from r²SCAN in VASP, lined up by the atoms' potentials in each slab's middle, and followed to the interface along any field there.", "check_against_measurements": {"summary": "The valence offsets were compared with published measurements on 103 pairs, whatever face was measured, and the conduction offsets on 40, many of them derived from measured gaps. They were 0.91 and 0.93 eV off (root mean square). Half of the valence offsets were within 0.38 eV, but 19 missed by over 1 eV, and the worst by 3.9 eV. Sorted afterwards, those with a face that is said to be made neutral by a partly filled plane, or with a warning of a field, did no better than predicting no change, and those with a gap of over 6 eV were about 1.2 eV off. The work and the dipole are unchecked. About a fifth of the library was added after this comparison: most of its magnets, ordered alloys and semimetals, every crystal of over 24 atoms, and those with Pr, Nd or a noble gas.", "properties": {"valence offset": {"bar": "missed, with a mean error in a change of 0.92 eV, against a bar of 0.35 and 1.76 for predicting no change", "least_change_taken_as_resolved": "0.95 eV"}, "conduction offset": {"bar": "missed, with a mean error in a change of 0.70 eV, against a bar of 0.35 and 1.42 for predicting no change", "least_change_taken_as_resolved": "0.95 eV"}}}, "warnings": ["Nothing tests whether the two crystals would react, or whether this interface could be grown. Other faces, endings or oxygen contents can give very different values."], "caution": "Some of these results are doubtful; see the notes after them.", "substrate": {"formula": "AgCuS", "space_group": "Cmcm", "lattice_lengths_A": [3.934, 6.718, 8.112], "face": "(010)", "cells_in_the_ending": 1, "outer_planes_before_relaxing": "S, Ag₂Cu at 1.3 Å, Cu at 1.6 Å, S at 2.7 Å", "hse06_gap_eV": 1.13, "r2scan_rvv10_gap_without_spin_orbit_coupling_eV": 0.47, "spin_orbit_coupling_included": true, "bare_ionisation_energy_eV": 5.93, "bare_electron_affinity_eV": 4.8}, "film": {"formula": "ZrSe3", "space_group": "P2_1/m", "lattice_lengths_A": [5.418, 3.761, 9.544], "face": "(001)", "cells_in_the_ending": 1, "outer_planes_before_relaxing": "Se₂, Zr at 1.7 Å, Se at 2.6 Å", "note": "The lattice lengths are the unstrained crystal's, and the bare levels the strained film's.", "hse06_gap_eV": 0.95, "r2scan_rvv10_gap_without_spin_orbit_coupling_eV": 0.56, "spin_orbit_coupling_included": true, "bare_ionisation_energy_eV": 5.81, "bare_electron_affinity_eV": 4.86}, "fit": "3 cells of ZrSe₃(001) on 2 of AgCuS(010), with [010] along [100], in 63.8 Å² and 156 atoms; the film is strained by +4.6% and −0.2% in the plane and −1.4% along its normal", "values": {"valence_offset_eV": -0.2, "conduction_offset_eV": -0.38, "work_of_separation_J_per_m2": 0.29, "shortest_distance_across_A": 3.45, "interface_dipole_eV": -0.32, "alignment": "staggered (type II), with the lower conduction edge in ZrSe₃ and the higher valence edge in AgCuS"}, "standard_errors": {"valence_offset_eV": 0.2, "conduction_offset_eV": 0.2, "interface_dipole_eV": 0.2}, "definitions": {"valence_offset_eV": "The film's valence edge less the substrate's.", "conduction_offset_eV": "The film's conduction edge less the substrate's.", "work_of_separation_J_per_m2": "The energy to part the interface into two relaxed slabs, with the film still strained.", "shortest_distance_across_A": "The shortest distance between an atom of the substrate and one of the film.", "interface_dipole_eV": "How far joining raises the film's levels against the substrate's, from where a common vacuum level puts them.", "standard_errors": "Rough allowances for tied endings, a field in a slab, charge in r²SCAN's bands or a semimetal's gap on the k-mesh. They aren't statistical, and leave out the method's own error."}, "search": ["the learned potential PET-MAD, with D3's dispersion, relaxed 32 placings, and has a work of separation of 0.27 J/m² for this one", "AgCuS ends, before relaxing and in one cell of its face, in S, Ag₂Cu at 1.3 Å, Cu at 1.6 Å, S at 2.7 Å", "ZrSe₃ ends, before relaxing and in one cell of its face, in Se₂, Zr at 1.7 Å, Se at 2.6 Å"], "other_endings": [], "bonding": "shortest distance across 3.45 Å (Se–S, the film's atom first); contacts within 1.17 times their covalent radii and 0.7 Å of both atoms' shortest: none", "structure": {"cell_A": [[3.934, 0.0, 0.0], [0.0, 16.225, 0.0], [0.0, 0.0, 64.0]], "symbols": "S Cu Ag Ag Cu S S Cu Ag Ag Cu S S Cu Ag Ag Cu S S Cu Ag Ag Cu S S Cu Ag Ag Cu S S Cu Ag Ag Cu S S Cu Ag Ag Cu S S Cu Ag Ag Cu S S Cu Ag Ag Cu S S Cu Ag Ag Cu S S Cu Ag Ag Cu S S Cu Ag Ag Cu S S Cu Ag Ag Cu S S Cu Ag Ag Cu S Se Se Zr Se Se Zr Se Se Se Se Zr Se Se Zr Se Se Se Se Zr Se Se Zr Se Se Se Se Zr Se Se Zr Se Se Se Se Zr Se Se Zr Se Se Se Se Zr Se Se Zr Se Se Se Se Zr Se Se Zr Se Se Se Se Zr Se Se Zr Se Se Se Se Zr Se Se Zr Se Se", "substrate_atoms": 84, "positions_from_the_learned_potential_A": [[0.01, 6.08, 6.89], [1.98, 6.08, 7.94], [0.01, 4.11, 8.31], [0.01, 16.16, 8.31], [1.97, 2.01, 8.84], [0.0, 2.03, 9.59], [1.97, 6.08, 10.29], [0.01, 6.08, 11.37], [1.97, 4.08, 11.69], [1.97, 16.19, 11.7], [3.93, 2.02, 11.92], [1.97, 2.03, 13.01], [3.93, 6.08, 13.65], [1.97, 6.08, 14.73], [0.0, 4.06, 15.01], [0.0, 0.0, 15.01], [1.97, 2.03, 15.28], [0.0, 2.03, 16.37], [1.97, 6.08, 17.0], [0.0, 6.08, 18.09], [1.97, 4.06, 18.37], [1.97, 0.0, 18.37], [0.0, 2.03, 18.64], [1.97, 2.03, 19.73], [0.0, 6.08, 20.36], [1.97, 6.08, 21.45], [0.0, 4.06, 21.72], [0.0, 0.0, 21.72], [1.97, 2.03, 22.0], [0.0, 2.03, 23.09], [1.97, 6.08, 23.72], [0.0, 6.09, 24.83], [1.97, 4.03, 25.01], [1.96, 0.01, 25.04], [3.93, 2.03, 25.35], [1.97, 2.03, 26.41], [3.93, 6.11, 27.16], [1.96, 6.24, 27.94], [0.01, 4.04, 28.42], [3.93, 0.01, 28.45], [1.98, 2.03, 28.71], [0.01, 2.03, 29.74], [0.01, 14.19, 6.89], [1.98, 14.19, 7.94], [0.01, 12.23, 8.31], [0.01, 8.04, 8.31], [1.97, 10.12, 8.84], [0.0, 10.14, 9.59], [1.97, 14.2, 10.29], [0.01, 14.19, 11.37], [1.97, 12.19, 11.69], [1.97, 8.08, 11.7], [3.93, 10.14, 11.92], [1.97, 10.14, 13.01], [3.93, 14.2, 13.65], [1.97, 14.2, 14.73], [0.0, 12.17, 15.01], [0.0, 8.11, 15.01], [1.97, 10.14, 15.28], [0.0, 10.14, 16.37], [1.97, 14.2, 17.0], [0.0, 14.2, 18.09], [1.97, 12.17, 18.37], [1.97, 8.11, 18.37], [0.0, 10.14, 18.64], [1.97, 10.14, 19.73], [0.0, 14.2, 20.36], [1.97, 14.2, 21.45], [0.0, 12.17, 21.72], [0.0, 8.11, 21.72], [1.97, 10.14, 22.0], [0.0, 10.14, 23.09], [1.97, 14.2, 23.72], [3.93, 14.18, 24.82], [1.97, 12.14, 25.03], [1.97, 8.12, 25.07], [0.01, 10.14, 25.36], [1.98, 10.14, 26.44], [3.93, 14.19, 27.14], [1.96, 14.21, 27.94], [0.0, 12.16, 28.48], [0.0, 8.17, 28.51], [1.98, 10.16, 28.77], [0.01, 10.18, 29.83], [0.01, 14.32, 57.11], [0.04, 1.17, 57.11], [1.99, 2.34, 55.53], [1.99, 15.86, 54.52], [0.03, 2.33, 53.58], [0.03, 15.85, 52.58], [1.99, 0.8, 51.01], [2.0, 14.7, 50.97], [0.01, 2.26, 47.79], [0.04, 16.16, 47.76], [1.99, 1.1, 46.18], [1.99, 14.62, 45.2], [0.03, 1.1, 44.23], [0.03, 14.62, 43.25], [1.99, 15.79, 41.67], [2.0, 2.65, 41.63], [0.01, 1.03, 38.46], [0.04, 14.93, 38.43], [1.99, 16.1, 36.85], [1.99, 2.58, 35.9], [0.03, 16.09, 34.91], [0.02, 2.59, 33.96], [1.98, 14.57, 32.21], [2.0, 1.39, 32.47], [0.01, 8.91, 57.11], [0.04, 11.98, 57.11], [1.99, 13.15, 55.53], [1.99, 10.45, 54.52], [0.03, 13.15, 53.58], [0.03, 10.44, 52.58], [1.99, 11.62, 51.01], [2.0, 9.29, 50.97], [0.01, 13.07, 47.79], [0.04, 10.75, 47.76], [1.99, 11.92, 46.18], [1.99, 9.21, 45.2], [0.03, 11.92, 44.23], [0.03, 9.21, 43.25], [1.99, 10.38, 41.67], [2.0, 13.47, 41.63], [0.01, 11.84, 38.46], [0.04, 9.52, 38.43], [1.99, 10.69, 36.85], [1.99, 13.39, 35.8], [0.03, 10.69, 34.9], [0.02, 13.4, 33.85], [1.98, 9.17, 32.46], [2.0, 12.23, 32.26], [0.01, 3.5, 57.11], [0.04, 6.57, 57.11], [1.99, 7.75, 55.53], [1.99, 5.04, 54.52], [0.03, 7.74, 53.58], [0.03, 5.04, 52.58], [1.99, 6.21, 51.01], [2.0, 3.88, 50.97], [0.01, 7.67, 47.79], [0.04, 5.34, 47.76], [1.99, 6.51, 46.18], [1.99, 3.81, 45.2], [0.03, 6.51, 44.23], [0.03, 3.8, 43.25], [1.99, 4.98, 41.67], [2.0, 8.06, 41.63], [0.01, 6.43, 38.46], [0.04, 4.11, 38.43], [1.99, 5.28, 36.85], [1.99, 7.97, 35.86], [0.03, 5.28, 34.91], [0.02, 7.95, 33.92], [1.98, 3.72, 32.34], [2.0, 6.84, 32.22]], "relaxed_positions_A": [[0.01, 6.08, 6.89], [1.98, 6.08, 7.94], [0.01, 4.11, 8.31], [0.01, 16.16, 8.31], [1.97, 2.01, 8.84], [0.0, 2.03, 9.59], [1.97, 6.08, 10.29], [0.01, 6.08, 11.37], [1.97, 4.08, 11.69], [1.97, 16.19, 11.7], [3.93, 2.02, 11.92], [1.97, 2.03, 13.01], [3.93, 6.08, 13.65], [1.97, 6.08, 14.73], [0.0, 4.06, 15.01], [0.0, 0.0, 15.01], [1.97, 2.03, 15.28], [0.0, 2.03, 16.37], [1.97, 6.08, 17.0], [0.0, 6.08, 18.09], [1.97, 4.06, 18.37], [1.97, 0.0, 18.37], [0.0, 2.03, 18.64], [1.97, 2.03, 19.73], [0.0, 6.08, 20.36], [1.97, 6.08, 21.45], [0.0, 4.06, 21.72], [0.0, 0.0, 21.72], [1.97, 2.03, 22.0], [0.0, 2.03, 23.09], [1.97, 6.08, 23.72], [0.0, 6.09, 24.81], [1.97, 4.02, 25.0], [1.97, 0.03, 25.02], [3.93, 2.03, 25.36], [1.97, 2.03, 26.41], [3.93, 6.11, 27.13], [1.97, 6.24, 27.92], [0.01, 4.05, 28.4], [3.94, 0.02, 28.42], [1.98, 2.03, 28.71], [0.02, 2.04, 29.73], [0.01, 14.19, 6.89], [1.98, 14.19, 7.94], [0.01, 12.23, 8.31], [0.01, 8.04, 8.31], [1.97, 10.12, 8.84], [0.0, 10.14, 9.59], [1.97, 14.2, 10.29], [0.01, 14.19, 11.37], [1.97, 12.19, 11.69], [1.97, 8.08, 11.7], [3.93, 10.14, 11.92], [1.97, 10.14, 13.01], [3.93, 14.2, 13.65], [1.97, 14.2, 14.73], [0.0, 12.17, 15.01], [0.0, 8.11, 15.01], [1.97, 10.14, 15.28], [0.0, 10.14, 16.37], [1.97, 14.2, 17.0], [0.0, 14.2, 18.09], [1.97, 12.17, 18.37], [1.97, 8.11, 18.37], [0.0, 10.14, 18.64], [1.97, 10.14, 19.73], [0.0, 14.2, 20.36], [1.97, 14.2, 21.45], [0.0, 12.17, 21.72], [0.0, 8.11, 21.72], [1.97, 10.14, 22.0], [0.0, 10.14, 23.09], [1.97, 14.2, 23.72], [3.93, 14.19, 24.8], [1.97, 12.13, 25.02], [1.97, 8.13, 25.05], [0.01, 10.14, 25.37], [1.98, 10.14, 26.43], [3.93, 14.2, 27.11], [1.97, 14.21, 27.92], [0.01, 12.16, 28.44], [0.01, 8.17, 28.48], [1.98, 10.16, 28.76], [0.01, 10.18, 29.8], [0.01, 14.31, 57.14], [0.03, 1.16, 57.14], [1.99, 2.33, 55.55], [1.99, 15.85, 54.55], [0.02, 2.33, 53.61], [0.02, 15.84, 52.61], [1.98, 0.79, 51.03], [1.99, 14.69, 50.99], [0.01, 2.25, 47.82], [0.03, 16.15, 47.79], [1.99, 1.1, 46.21], [1.99, 14.62, 45.22], [0.02, 1.09, 44.26], [0.02, 14.61, 43.27], [1.98, 15.78, 41.7], [1.99, 2.64, 41.66], [0.01, 1.02, 38.48], [0.03, 14.92, 38.45], [1.99, 16.09, 36.87], [1.99, 2.57, 35.93], [0.02, 16.08, 34.93], [0.02, 2.58, 33.99], [1.98, 14.57, 32.23], [1.99, 1.39, 32.5], [0.01, 8.9, 57.14], [0.03, 11.98, 57.14], [1.99, 13.15, 55.55], [1.99, 10.44, 54.55], [0.02, 13.14, 53.61], [0.02, 10.44, 52.61], [1.98, 11.61, 51.03], [1.99, 9.28, 50.99], [0.01, 13.07, 47.82], [0.03, 10.74, 47.79], [1.99, 11.91, 46.21], [1.99, 9.21, 45.22], [0.02, 11.91, 44.26], [0.02, 9.2, 43.27], [1.98, 10.38, 41.7], [1.99, 13.46, 41.66], [0.01, 11.83, 38.48], [0.03, 9.51, 38.45], [1.99, 10.68, 36.87], [1.99, 13.39, 35.84], [0.02, 10.68, 34.92], [0.02, 13.4, 33.88], [1.98, 9.16, 32.48], [1.99, 12.22, 32.3], [0.01, 3.5, 57.14], [0.03, 6.57, 57.14], [1.99, 7.74, 55.55], [1.99, 5.03, 54.55], [0.02, 7.73, 53.61], [0.02, 5.03, 52.61], [1.98, 6.2, 51.03], [1.99, 3.88, 50.99], [0.01, 7.66, 47.82], [0.03, 5.34, 47.79], [1.99, 6.5, 46.21], [1.99, 3.8, 45.22], [0.02, 6.5, 44.26], [0.02, 3.8, 43.27], [1.98, 4.97, 41.7], [1.99, 8.05, 41.66], [0.01, 6.43, 38.48], [0.03, 4.1, 38.45], [1.99, 5.27, 36.87], [1.99, 7.97, 35.89], [0.02, 5.28, 34.93], [0.02, 7.94, 33.94], [1.98, 3.73, 32.37], [2.0, 6.83, 32.22]], "largest_force_eV_per_A": 0.043}, "notes_on_the_results": {"warnings": ["In r²SCAN's narrower gaps the two crystals' bands overlap, so charge that passes between them may make the offsets too small.", "Alone, the slab of AgCuS has rearranged, moving an atom of Cu by 1.5 Å. Its bare levels are that slab's, and the work is measured against it."]}, "run_times": ["structure search with the learned potential PET-MAD and D3 (156 atoms): 178 s on 16 vCPUs (Intel Xeon).", "r²SCAN+rVV10 potentials and edges of a bulk crystal in our DFT code, 2 runs (6 to 8 atoms): 9 to 10 s each on 16 vCPUs (AMD EPYC).", "HSE06 band edges of a bulk crystal in our DFT code, 2 runs (6 to 8 atoms): 9 to 13 s each on 16 vCPUs (AMD EPYC).", "r²SCAN+rVV10 relaxation of a slab in our DFT code, 3 runs (72 to 156 atoms): 125 to 1,209 s each on 16 vCPUs (AMD EPYC, Intel Xeon).", "r²SCAN+rVV10 single point of a slab in our DFT code, 3 runs (72 to 156 atoms): 66 to 533 s each on 16 vCPUs (AMD EPYC)."]}